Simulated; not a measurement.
{"formula": "Cd2SbAt", "space_group": "I-42d", "property": "Bader charges", "method": {"name": "r²SCAN+rVV10, with Bader's analysis of the density", "program": "our DFT code", "known_error": "In our tests on over 100 crystals, our DFT code's and VASP's mean charges of an element differed by 0.01 e in the median, and by about 0.3 e at most, in perchlorates, where our DFT code's match a calculation with all the electrons."}, "notes": ["A Bader charge is not an oxidation state: in a salt it's usually smaller, and in an alloy it also counts how the atoms share the space.", "Our own script averages the atoms' charges, and gives any maximum of the density on a bond between two like atoms of a non-metal or metalloid to those atoms.", "The values leave out spin–orbit coupling.", "The remaining notes are on the crystal's structure and ground state.", "Nearly all the compounds of At from which the hull is built are copies of like elements' compounds, so a missing competing phase is likelier than usual.", "Spin–orbit coupling, left out unless a result names it, is strong in At. In our r²SCAN tests it raised four astatides' formation energies by 0.2 eV per At atom, lowered KAtF₄'s by as much, and narrowed the astatides' gaps by up to 0.9 eV.", "The ground state's two gaps alone don't show whether spin–orbit coupling has inverted the bands.", "Without spin–orbit coupling, a narrow gap in r²SCAN+rVV10 of a compound of Sb, Te, Hg or Tl can be too wide as well as too narrow.", "With spin–orbit coupling a gap in r²SCAN+rVV10 is usually too narrow, unless the bands are inverted, so it needn't be nearer the real one than the gap without."], "structure": {"cell": {"a": 6.679, "c": 13.741}, "sites": [["Cd", "8d", 0.1956, 0.25, 0.125], ["Sb", "4a", 0, 0, 0], ["At", "4b", 0, 0, 0.5]], "relaxed_in": "r²SCAN+rVV10", "starting_structure": "a guess, made by putting other elements into another crystal's structure, with its cell estimated from like compounds, by learned potentials and a fit to DFT's volumes"}, "values": {"mean_charges_e": {"Cd": 0.43, "Sb": -0.45, "At": -0.42}, "mean_basin_volumes_Å3": {"Cd": 28.1, "Sb": 42.9, "At": 53.9}}, "ground_state": {"method": "r²SCAN+rVV10", "program": "our DFT code", "energy_above_hull_meV_per_atom": 40, "magnetic_order": "none"}, "run_times": {"this_property": ["Our DFT code, r²SCAN+rVV10 single point with Bader charges (8 atoms, 147 k-points): 59 s on 4 vCPUs (Intel Xeon)."]}}